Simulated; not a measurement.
{"material": "F-43m CdS(100) on I4₁/amd Mg₂NF(001)", "family": "junctions of semiconductors and insulators", "design": {"substrate": "Mg2NF", "film": "CdS F-43m", "fit": 1}, "method": "One abrupt interface between two stoichiometric slabs in vacuum, at 0 K, with the film strained to the substrate. Indices are on the axes of each space group's standard setting. Each crystal was relaxed beforehand in r²SCAN+rVV10 in VASP. The learned potential PET-MAD ranked its faces and endings, and with D3 chose the arrangement, and but for magnetic metals and some other magnets set the film's thinning and inner displacements and each slab's far face, which DFT holds as they are. r²SCAN+rVV10 in our DFT code (PAW, 480 eV, dipole correction) relaxed up to 6 Å on each side of the interface, and the same atoms of each slab alone, for up to three pairs of endings. The values are those of the pair with the highest work of separation less the cost of its two cuts, which is the potential's less what the bare slabs gain in DFT. Band edges are those of the unstrained bulk crystals in HSE06, plus any spin–orbit shift from r²SCAN in VASP, lined up by the atoms' potentials in each slab's middle, and followed to the interface along any field there.", "check_against_measurements": {"summary": "The valence offsets were compared with published measurements on 103 pairs, whatever face was measured, and the conduction offsets on 40, many of them derived from measured gaps. They were 0.91 and 0.93 eV off (root mean square). Half of the valence offsets were within 0.38 eV, but 19 missed by over 1 eV, and the worst by 3.9 eV. Sorted afterwards, those with a face that is said to be made neutral by a partly filled plane, or with a warning of a field, did no better than predicting no change, and those with a gap of over 6 eV were about 1.2 eV off. The work and the dipole are unchecked. About a fifth of the library was added after this comparison: most of its magnets, ordered alloys and semimetals, every crystal of over 24 atoms, and those with Pr, Nd or a noble gas.", "properties": {"valence offset": {"bar": "missed, with a mean error in a change of 0.92 eV, against a bar of 0.35 and 1.76 for predicting no change", "least_change_taken_as_resolved": "0.95 eV"}, "conduction offset": {"bar": "missed, with a mean error in a change of 0.70 eV, against a bar of 0.35 and 1.42 for predicting no change", "least_change_taken_as_resolved": "0.95 eV"}}}, "known_limit": "Our DFT code often warns that a k-mesh, which is shifted off Γ, lacks the crystal's symmetry. For 107 bulk crystals with that warning, the HSE06 gaps were within 0.1 eV of VASP's. Its effect on the slabs is untested.", "warnings": ["Nothing tests how far the two crystals would react in time, or whether this interface could be grown. Other faces, endings or oxygen contents can give very different values."], "caution": "Some of these results are doubtful; see the notes after them.", "substrate": {"formula": "Mg2NF", "space_group": "I4_1/amd", "lattice_lengths_A": [4.156, 4.156, 9.986], "face": "(001)", "cells_in_the_ending": 1, "outer_planes_before_relaxing": "Mg, NF at 0.4 Å, Mg at 0.7 Å, Mg at 2.5 Å", "on_the_relaxed_bare_face": "each element's outermost atom lies at a depth of 0.0 Å for Mg, 0.1 Å for F and 0.3 Å for N", "hse06_gap_eV": 3.67, "r2scan_rvv10_gap_without_spin_orbit_coupling_eV": 2.93, "spin_orbit_coupling_included": false, "bare_ionisation_energy_eV": 4.92, "bare_electron_affinity_eV": 1.25}, "film": {"formula": "CdS", "space_group": "F-43m", "lattice_lengths_A": [5.862, 5.862, 5.862], "face": "(100)", "cells_in_the_ending": 2, "outer_planes_before_relaxing": "Cd, S₂ at 1.5 Å, Cd₂ at 2.9 Å", "on_the_relaxed_bare_face": "each element's outermost atom lies at a depth of 0.0 Å for Cd and 0.2 Å for S", "note": "The lattice lengths are the unstrained crystal's, and the bare levels the strained film's.", "hse06_gap_eV": 2.11, "r2scan_rvv10_gap_without_spin_orbit_coupling_eV": 1.5, "spin_orbit_coupling_included": true, "bare_ionisation_energy_eV": 6.21, "bare_electron_affinity_eV": 4.1}, "fit": "2 cells of CdS(100) on 2 of Mg₂NF(001), with [001] along [110], in 34.5 Å² and 96 atoms; the film is strained by +0.3% and +0.3% in the plane and −0.4% along its normal", "values": {"valence_offset_eV": -0.57, "conduction_offset_eV": -2.13, "work_of_separation_J_per_m2": 1.1, "shortest_distance_across_A": 2.25, "interface_dipole_eV": 0.72, "alignment": "staggered (type II), with the lower conduction edge in CdS and the higher valence edge in Mg₂NF"}, "standard_errors": {}, "definitions": {"valence_offset_eV": "The film's valence edge less the substrate's.", "conduction_offset_eV": "The film's conduction edge less the substrate's.", "work_of_separation_J_per_m2": "The energy to part the interface into two relaxed slabs, with the film still strained.", "shortest_distance_across_A": "The shortest distance between an atom of the substrate and one of the film.", "interface_dipole_eV": "How far joining raises the film's levels against the substrate's, from where a common vacuum level puts them."}, "search": ["the learned potential PET-MAD, with D3's dispersion, relaxed 32 placings of 2 pairs of endings, and has a work of separation of 1.18 J/m² for this one", "Mg₂NF ends, before relaxing and in one cell of its face, in Mg, NF at 0.4 Å, Mg at 0.7 Å, Mg at 2.5 Å", "CdS(100) is made neutral by a partly filled outer plane, and ends, before relaxing and in 2 cells of its face, in Cd, S₂ at 1.5 Å, Cd₂ at 2.9 Å"], "other_endings": ["in the same DFT with CdS ending in S, Cd₂ at 1.5 Å, S₂ at 2.9 Å, which ranks 0.99 J/m² behind: valence offset −1.69 eV, conduction offset −3.25 eV, dipole +1.20 eV and work of separation 0.42 J/m², with a bare ionisation energy of 7.82 eV for CdS and S–Mg nearest across (its joined cell's furthest atom, of F, moved 0.54 Å; less sure, for charge in r²SCAN's own bands)"], "bonding": "shortest distance across 2.25 Å (Cd–N, the film's atom first); contacts within 1.17 times their covalent radii and 0.7 Å of both atoms' shortest: Cd–N 2.9 per nm² at 2.25 Å, S–Mg 5.8 per nm² at 2.62 Å, Cd–Mg 5.8 per nm² at 2.90 Å", "structure": {"cell_A": [[4.156, 4.156, 0.0], [-4.156, 4.156, 0.0], [0.0, 0.0, 56.0]], "symbols": "Mg N F Mg Mg N F Mg Mg N F Mg Mg N F Mg Mg N F Mg Mg N F Mg Mg N F Mg Mg N F Mg Mg N F Mg Mg N F Mg Mg N F Mg Mg N F Mg Mg N F Mg Mg N F Mg Mg N F Mg Mg N F Mg Cd S S Cd Cd S S Cd Cd S S Cd Cd S S Cd Cd S S Cd Cd S S Cd Cd S S Cd Cd S S Cd", "substrate_atoms": 64, "positions_from_the_learned_potential_A": [[2.07, 2.08, 7.28], [2.07, 4.16, 7.61], [-0.0, 6.23, 7.34], [4.15, 4.15, 7.87], [2.08, 4.16, 9.71], [4.15, 4.16, 10.09], [-2.08, 6.23, 10.14], [-0.0, 2.08, 10.47], [4.16, 4.16, 12.22], [-0.0, 6.23, 12.59], [2.08, 4.16, 12.59], [2.08, 2.08, 12.95], [-0.0, 6.23, 14.71], [2.08, 2.08, 15.08], [4.16, 4.16, 15.08], [-2.08, 4.16, 15.45], [2.08, 2.08, 17.21], [2.08, 4.16, 17.58], [-0.0, 6.23, 17.58], [0.0, 0.0, 17.95], [2.08, 4.16, 19.71], [4.16, 4.16, 20.08], [2.08, 2.08, 20.08], [0.0, 2.08, 20.44], [-4.15, 4.16, 22.2], [-0.02, 6.23, 22.56], [2.08, 4.16, 22.48], [-2.08, 6.24, 22.94], [0.02, 6.23, 24.71], [-2.08, 6.23, 25.13], [-4.15, 4.15, 25.14], [-2.08, 4.03, 25.51], [2.07, 6.23, 7.28], [-2.08, 4.16, 7.61], [-0.0, 2.08, 7.34], [-0.0, 4.15, 7.87], [-2.08, 4.16, 9.71], [-0.0, 4.16, 10.09], [2.08, 6.23, 10.14], [-0.0, 6.23, 10.47], [-0.0, 4.16, 12.22], [-0.0, 2.08, 12.59], [-2.08, 4.16, 12.59], [-2.08, 2.08, 12.95], [-0.0, 2.08, 14.71], [2.08, 6.23, 15.08], [-0.0, 4.16, 15.08], [2.08, 4.16, 15.45], [2.08, 6.23, 17.21], [-2.08, 4.16, 17.58], [-0.0, 2.08, 17.58], [0.0, 4.16, 17.95], [-2.08, 4.16, 19.71], [-0.0, 4.16, 20.08], [2.08, 6.23, 20.08], [0.0, 6.23, 20.44], [-0.0, 4.16, 22.2], [0.03, 2.08, 22.56], [-2.08, 4.16, 22.48], [2.08, 6.23, 22.9], [-0.02, 2.08, 24.71], [2.08, 6.23, 24.94], [0.0, 4.16, 25.14], [2.08, 4.28, 25.51], [2.08, 6.21, 48.72], [0.25, 2.05, 48.52], [-0.24, 6.21, 48.53], [-0.0, 8.29, 47.04], [-0.0, 4.14, 47.04], [-2.08, 4.12, 45.56], [2.07, 4.15, 45.56], [2.07, 6.21, 44.12], [-2.09, 6.21, 44.12], [-0.01, 2.06, 42.66], [-0.01, 6.21, 42.66], [-0.01, 8.29, 41.2], [-0.01, 4.14, 41.2], [-2.09, 4.14, 39.74], [2.07, 4.14, 39.74], [2.07, 6.21, 38.28], [-2.09, 6.21, 38.28], [-0.01, 2.06, 36.82], [-0.01, 6.21, 36.82], [-0.01, 8.29, 35.36], [-0.01, 4.14, 35.36], [-2.09, 4.14, 33.9], [2.07, 4.14, 33.9], [2.07, 6.21, 32.44], [-2.09, 6.21, 32.44], [0.0, 2.06, 30.98], [-0.02, 6.22, 30.98], [-0.01, 8.3, 29.54], [-0.01, 4.14, 29.54], [-2.09, 3.9, 28.08], [2.07, 4.41, 28.09], [2.07, 2.08, 27.42]], "relaxed_positions_A": [[2.07, 2.08, 7.28], [2.07, 4.16, 7.61], [-0.0, 6.23, 7.34], [4.15, 4.15, 7.87], [2.08, 4.16, 9.71], [4.15, 4.16, 10.09], [-2.08, 6.23, 10.14], [-0.0, 2.08, 10.47], [4.16, 4.16, 12.22], [0.0, 6.23, 12.59], [2.08, 4.16, 12.59], [2.08, 2.08, 12.95], [0.0, 6.23, 14.71], [2.08, 2.08, 15.08], [4.16, 4.16, 15.08], [-2.08, 4.16, 15.45], [2.08, 2.08, 17.21], [2.08, 4.16, 17.58], [0.0, 6.23, 17.58], [0.0, 0.0, 17.95], [2.08, 4.16, 19.71], [4.16, 4.16, 20.08], [2.08, 2.08, 20.08], [0.0, 2.08, 20.44], [-4.16, 4.16, 22.2], [-0.02, 6.23, 22.58], [2.08, 4.15, 22.51], [-2.08, 6.23, 22.94], [0.02, 6.23, 24.73], [-2.08, 6.23, 25.16], [-4.16, 4.16, 25.19], [-2.08, 4.02, 25.53], [2.07, 6.23, 7.28], [-2.08, 4.16, 7.61], [-0.0, 2.08, 7.34], [-0.0, 4.15, 7.87], [-2.08, 4.16, 9.71], [-0.0, 4.16, 10.09], [2.08, 6.23, 10.14], [-0.0, 6.23, 10.47], [0.0, 4.16, 12.22], [0.0, 2.08, 12.59], [-2.08, 4.16, 12.59], [-2.08, 2.08, 12.95], [0.0, 2.08, 14.71], [2.08, 6.23, 15.08], [0.0, 4.16, 15.08], [2.08, 4.16, 15.45], [2.08, 6.23, 17.21], [-2.08, 4.16, 17.58], [0.0, 2.08, 17.58], [0.0, 4.16, 17.95], [-2.08, 4.16, 19.71], [0.0, 4.16, 20.08], [2.08, 6.23, 20.08], [0.0, 6.23, 20.44], [-0.0, 4.16, 22.2], [0.02, 2.08, 22.58], [-2.08, 4.16, 22.51], [2.08, 6.23, 22.91], [-0.02, 2.08, 24.73], [2.08, 6.23, 24.96], [-0.0, 4.16, 25.19], [2.08, 4.29, 25.53], [2.09, 6.23, 48.79], [0.26, 2.07, 48.59], [-0.24, 6.23, 48.6], [-0.0, 8.3, 47.11], [-0.0, 4.15, 47.11], [-2.08, 4.14, 45.63], [2.08, 4.16, 45.63], [2.07, 6.23, 44.19], [-2.08, 6.23, 44.19], [-0.01, 2.07, 42.73], [-0.01, 6.23, 42.73], [-0.01, 8.31, 41.27], [-0.01, 4.15, 41.27], [-2.08, 4.15, 39.81], [2.07, 4.15, 39.81], [2.07, 6.23, 38.35], [-2.08, 6.23, 38.35], [-0.01, 2.07, 36.89], [-0.01, 6.23, 36.89], [-0.01, 8.31, 35.43], [-0.01, 4.15, 35.43], [-2.08, 4.15, 33.97], [2.07, 4.15, 33.97], [2.07, 6.23, 32.51], [-2.08, 6.23, 32.51], [0.0, 2.07, 31.06], [-0.02, 6.23, 31.06], [-0.01, 8.31, 29.6], [-0.01, 4.15, 29.6], [-2.08, 3.91, 28.14], [2.07, 4.4, 28.14], [2.07, 2.08, 27.41]], "largest_force_eV_per_A": 0.053}, "notes_on_the_results": {"warnings": ["CdS's bare levels, and so the dipole, are those of its partly filled plane, and may be far from a real surface's. So may the line-up, where the crystals hardly bond.", "Alone, the slab of CdS has rearranged, moving an atom of Cd by 1.2 Å, much as in the joined cell. Its bare levels are that slab's, and the work is measured against it."]}, "run_times": ["structure search with the learned potential PET-MAD and D3 (96 atoms): 122 s on 16 vCPUs (AMD EPYC).", "r²SCAN+rVV10 potentials and edges of a bulk crystal in our DFT code, 2 runs (2 to 8 atoms): 4 to 13 s each on 16 vCPUs (AMD EPYC, Intel Xeon).", "HSE06 band edges of a bulk crystal in our DFT code, 2 runs (2 to 8 atoms): 4 to 7 s each on 16 vCPUs (AMD EPYC, Intel Xeon).", "r²SCAN+rVV10 relaxation of a slab in our DFT code, 5 runs (32 to 96 atoms): 38 to 409 s each on 16 vCPUs (Intel Xeon).", "r²SCAN+rVV10 single point of a slab in our DFT code, 5 runs (32 to 96 atoms): 18 to 149 s each on 16 vCPUs (AMD EPYC, Intel Xeon)."]}